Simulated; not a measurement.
{"series": "Selective deposition: each precursor on a layer of Si(nPr)(OMe)₃ [trimethoxy(propyl)silane] on bare Mo(110)", "what_changes": "the precursor", "about": "These values are gathered from the members' own records, and the series may have further members that aren't given here. A pair of members is compared in the methods that have both. The methods disagree on it if two put it in opposite orders, each by more than any stated margin, and it's otherwise too close to tell if one is within that margin. Signs are counted likewise. A percentage is null where the mean size is within the margin. Agreement between methods doesn't show that they're right.", "quantities": [{"quantity": "the whole precursor's adsorption energy on the full layer, in eV", "methods_and_checks": ["Plane-wave PAW DFT on slabs in the DFT code. Learned potentials proposed the structures, r²SCAN+rVV10 converged them, and any other method is a single point on those. Energies have no zero-point terms. Each member has the fastest of its searched reactions, by transition-state theory at 250 °C and 10 Pa, so the sort can change along the series. A product can fall back until its by-product leaves, or until a further step uses it up, which is assumed to take a second. An H atom that splits off an arriving molecule on a metal is assumed not to return. The layer is one packing in a small periodic cell, on an ideal slab, and a missing molecule repeats in every cell. A real layer has a range of gaps, and boundaries and dirt, and can spread aside to make room. A co-reactant can also change it, as by hydrolysing a silane's remaining ligands. So these numbers don't say whether a real film grows. No barrier in a layer has been checked against a measurement. Forty cases on layers were searched again, from another seed and with twice the effort. In r²SCAN+rVV10, 76 bound states moved by 0.06 eV on average (5% of the binding), and three were lower by 0.2 to 0.9 eV. 126 reactions' tops moved by 0.15 eV (13% of their mean distance from the gas's level): 12 were lower by 0.2 to 1.3 eV, and 14 higher by 0.2 to 1.0. So the fastest rate at 250 °C moved over a hundredfold on 17 of 75 faces. Both searches share their potentials and their rules for sites, and can miss the same path. These are calculated steps on ideal slabs, and no forecast of whether or where a film grows, even where the methods agree. A rule that we built on such steps called 22 of 50 published cases of selective deposition rightly (44%), where always saying “no selectivity” gets 25."], "members": [{"member": "Hf(NMe₂)₄ [tetrakis(dimethylamido)hafnium]", "r²SCAN+rVV10": -0.79, "rev-vdW-DF2": -0.65, "optB88-vdW": -0.98}, {"member": "HfCl₄ [hafnium tetrachloride]", "note": "It binds more strongly beyond a barrier to its entry.", "r²SCAN+rVV10": -0.49, "rev-vdW-DF2": -0.43, "optB88-vdW": -0.62}, {"member": "Mo(NtBu)₂(NMe₂)₂ [bis(tert-butylimido)bis(dimethylamido)molybdenum]", "r²SCAN+rVV10": -0.9, "rev-vdW-DF2": -0.77, "optB88-vdW": -1.16}, {"member": "Mo(PhEt)₂ [bis(ethylbenzene)molybdenum]", "r²SCAN+rVV10": -0.85, "rev-vdW-DF2": -0.74, "optB88-vdW": -1.1}, {"member": "Mo(cht)(CO)₃ [tricarbonyl(cycloheptatriene)molybdenum]", "note": "It binds more strongly beyond a barrier to its entry.", "r²SCAN+rVV10": -0.78, "rev-vdW-DF2": -0.66, "optB88-vdW": -0.94}, {"member": "MoCl₅ [molybdenum pentachloride]", "note": "It's held by a transfer of charge, with no bond, and so this depends on its coverage.", "r²SCAN+rVV10": -2.21, "rev-vdW-DF2": -1.77, "optB88-vdW": -2.07}, {"member": "MoF₆ [molybdenum hexafluoride]", "note": "It's held by a transfer of charge, with no bond, and so this depends on its coverage.", "r²SCAN+rVV10": -2.12, "rev-vdW-DF2": -1.72, "optB88-vdW": -2.03}, {"member": "MoOCl₄ [tetrachlorooxomolybdenum]", "r²SCAN+rVV10": -4.06, "rev-vdW-DF2": -3.48, "optB88-vdW": -3.38}, {"member": "MoO₂Cl₂ [dichlorodioxomolybdenum]", "note": "It binds more strongly beyond a barrier to its entry. It's held by a transfer of charge, with no bond, and so this depends on its coverage.", "r²SCAN+rVV10": -1.1, "rev-vdW-DF2": -0.94, "optB88-vdW": -1.18}, {"member": "Ru(EtCp)₂ [bis(ethylcyclopentadienyl)ruthenium]", "r²SCAN+rVV10": -0.79, "rev-vdW-DF2": -0.69, "optB88-vdW": -0.98}, {"member": "Ru(tmm)(CO)₃ [tricarbonyl(trimethylenemethane)ruthenium]", "r²SCAN+rVV10": -0.69, "rev-vdW-DF2": -0.59, "optB88-vdW": -0.84}]}, {"quantity": "the energy of the fastest reaction's top on the full layer, from the reactants, in eV", "methods_and_checks": ["Plane-wave PAW DFT on slabs in the DFT code. Learned potentials proposed the structures, r²SCAN+rVV10 converged them, and any other method is a single point on those. Energies have no zero-point terms. Each member has the fastest of its searched reactions, by transition-state theory at 250 °C and 10 Pa, so the sort can change along the series. A product can fall back until its by-product leaves, or until a further step uses it up, which is assumed to take a second. An H atom that splits off an arriving molecule on a metal is assumed not to return. The layer is one packing in a small periodic cell, on an ideal slab, and a missing molecule repeats in every cell. A real layer has a range of gaps, and boundaries and dirt, and can spread aside to make room. A co-reactant can also change it, as by hydrolysing a silane's remaining ligands. So these numbers don't say whether a real film grows. No barrier in a layer has been checked against a measurement. Forty cases on layers were searched again, from another seed and with twice the effort. In r²SCAN+rVV10, 76 bound states moved by 0.06 eV on average (5% of the binding), and three were lower by 0.2 to 0.9 eV. 126 reactions' tops moved by 0.15 eV (13% of their mean distance from the gas's level): 12 were lower by 0.2 to 1.3 eV, and 14 higher by 0.2 to 1.0. So the fastest rate at 250 °C moved over a hundredfold on 17 of 75 faces. Both searches share their potentials and their rules for sites, and can miss the same path. These are calculated steps on ideal slabs, and no forecast of whether or where a film grows, even where the methods agree. A rule that we built on such steps called 22 of 50 published cases of selective deposition rightly (44%), where always saying “no selectivity” gets 25."], "members": [{"member": "Hf(NMe₂)₄ [tetrakis(dimethylamido)hafnium]", "note": "Hf(NMe₂)₄ → C₈H₂₃HfN₄* + H*, by C–H scission. Somewhere on its path inhibitors have moved across the face, with no barrier calculated for that.", "r²SCAN+rVV10": 0.32, "rev-vdW-DF2": 0.53, "optB88-vdW": 0.28}, {"member": "HfCl₄ [hafnium tetrachloride]", "note": "HfCl₄ → HfCl₄*, between the inhibitors. Its top is a constrained structure, and no saddle. Somewhere on its path inhibitors have moved across the face, with no barrier calculated for that.", "r²SCAN+rVV10": -0.05, "rev-vdW-DF2": 0.13, "optB88-vdW": -0.02}, {"member": "Mo(NtBu)₂(NMe₂)₂ [bis(tert-butylimido)bis(dimethylamido)molybdenum]", "note": "Mo(NtBu)₂(NMe₂)₂ → Mo(NtBu)₂(NMe₂)* + NMe₂*. Its product has a MoC₁₀H₂₄N₃ with no bond to the face or the layer. Whether that would stay wasn't calculated. Somewhere on its path inhibitors have moved across the face, with no barrier calculated for that.", "r²SCAN+rVV10": 1.84, "rev-vdW-DF2": 2.08, "optB88-vdW": 1.65}, {"member": "Mo(PhEt)₂ [bis(ethylbenzene)molybdenum]", "note": "Mo(PhEt)₂ → C₁₆H₁₉Mo* + H*, by C–H scission.", "r²SCAN+rVV10": 0.42, "rev-vdW-DF2": 0.7, "optB88-vdW": 0.45}, {"member": "Mo(cht)(CO)₃ [tricarbonyl(cycloheptatriene)molybdenum]", "note": "Mo(cht)(CO)₃ → Mo(cht)(CO)₃*, between the inhibitors. Its top is a constrained structure, and no saddle. Somewhere on its path inhibitors have moved across the face, with no barrier calculated for that.", "r²SCAN+rVV10": 0.08, "rev-vdW-DF2": 0.49, "optB88-vdW": 0.33}, {"member": "MoCl₅ [molybdenum pentachloride]", "note": "MoCl₅ → MoCl₄* + Cl*. It's taken to have no barrier, which DFT didn't test. Somewhere on its path inhibitors have moved across the face, with no barrier calculated for that."}, {"member": "MoF₆ [molybdenum hexafluoride]", "note": "MoF₆ → its products* (Mo–F parted), between the inhibitors. Its top is a constrained structure, and no saddle. Somewhere on its path other bonds changed too, or an inhibitor was pushed up.", "r²SCAN+rVV10": -1.88, "rev-vdW-DF2": -1.4, "optB88-vdW": -1.73}, {"member": "MoOCl₄ [tetrachlorooxomolybdenum]", "note": "MoOCl₄ → MoOCl₃* + Cl*. Somewhere on its path inhibitors have moved across the face, with no barrier calculated for that.", "r²SCAN+rVV10": -3.89, "rev-vdW-DF2": -3.33, "optB88-vdW": -3.26}, {"member": "MoO₂Cl₂ [dichlorodioxomolybdenum]", "note": "MoO₂Cl₂ → MoO₂Cl₂*, between the inhibitors. Its top is a constrained structure, and no saddle.", "r²SCAN+rVV10": -1.06, "rev-vdW-DF2": -0.75, "optB88-vdW": -1.1}, {"member": "Ru(EtCp)₂ [bis(ethylcyclopentadienyl)ruthenium]", "note": "Ru(EtCp)₂ → C₁₄H₁₇Ru* + H*, by C–H scission.", "r²SCAN+rVV10": 0.27, "rev-vdW-DF2": 0.47, "optB88-vdW": 0.29}, {"member": "Ru(tmm)(CO)₃ [tricarbonyl(trimethylenemethane)ruthenium]", "note": "Ru(tmm)(CO)₃ → C₇H₅O₃Ru* + H*, by C–H scission.", "r²SCAN+rVV10": 0.19, "rev-vdW-DF2": 0.44, "optB88-vdW": 0.36}]}, {"quantity": "the whole precursor's adsorption energy on the layer with one molecule missing, in eV", "methods_and_checks": ["Plane-wave PAW DFT on slabs in the DFT code. Learned potentials proposed the structures, r²SCAN+rVV10 converged them, and any other method is a single point on those. Energies have no zero-point terms. Each member has the fastest of its searched reactions, by transition-state theory at 250 °C and 10 Pa, so the sort can change along the series. A product can fall back until its by-product leaves, or until a further step uses it up, which is assumed to take a second. An H atom that splits off an arriving molecule on a metal is assumed not to return. The layer is one packing in a small periodic cell, on an ideal slab, and a missing molecule repeats in every cell. A real layer has a range of gaps, and boundaries and dirt, and can spread aside to make room. A co-reactant can also change it, as by hydrolysing a silane's remaining ligands. So these numbers don't say whether a real film grows. No barrier in a layer has been checked against a measurement. Forty cases on layers were searched again, from another seed and with twice the effort. In r²SCAN+rVV10, 76 bound states moved by 0.06 eV on average (5% of the binding), and three were lower by 0.2 to 0.9 eV. 126 reactions' tops moved by 0.15 eV (13% of their mean distance from the gas's level): 12 were lower by 0.2 to 1.3 eV, and 14 higher by 0.2 to 1.0. So the fastest rate at 250 °C moved over a hundredfold on 17 of 75 faces. Both searches share their potentials and their rules for sites, and can miss the same path. These are calculated steps on ideal slabs, and no forecast of whether or where a film grows, even where the methods agree. A rule that we built on such steps called 22 of 50 published cases of selective deposition rightly (44%), where always saying “no selectivity” gets 25."], "members": [{"member": "Hf(NMe₂)₄ [tetrakis(dimethylamido)hafnium]", "r²SCAN+rVV10": -0.94, "rev-vdW-DF2": -0.59, "optB88-vdW": -0.89}, {"member": "HfCl₄ [hafnium tetrachloride]", "note": "It binds more strongly beyond a barrier to its entry.", "r²SCAN+rVV10": -2.78, "rev-vdW-DF2": -2.39, "optB88-vdW": -2.43}, {"member": "Mo(NtBu)₂(NMe₂)₂ [bis(tert-butylimido)bis(dimethylamido)molybdenum]", "note": "It binds more strongly beyond a barrier to its entry.", "r²SCAN+rVV10": -1.23, "rev-vdW-DF2": -1.05, "optB88-vdW": -1.45}, {"member": "Mo(PhEt)₂ [bis(ethylbenzene)molybdenum]", "r²SCAN+rVV10": -1.32, "rev-vdW-DF2": -1.08, "optB88-vdW": -1.24}, {"member": "Mo(cht)(CO)₃ [tricarbonyl(cycloheptatriene)molybdenum]", "r²SCAN+rVV10": -2.5, "rev-vdW-DF2": -2.06, "optB88-vdW": -2.02}, {"member": "MoCl₅ [molybdenum pentachloride]", "r²SCAN+rVV10": -7.05, "rev-vdW-DF2": -6.55, "optB88-vdW": -6.53}, {"member": "MoF₆ [molybdenum hexafluoride]", "r²SCAN+rVV10": -5.0, "rev-vdW-DF2": -4.28, "optB88-vdW": -4.54}, {"member": "MoOCl₄ [tetrachlorooxomolybdenum]", "r²SCAN+rVV10": -6.64, "rev-vdW-DF2": -6.0, "optB88-vdW": -6.04}, {"member": "MoO₂Cl₂ [dichlorodioxomolybdenum]", "r²SCAN+rVV10": -5.41, "rev-vdW-DF2": -4.88, "optB88-vdW": -4.97}, {"member": "Ru(EtCp)₂ [bis(ethylcyclopentadienyl)ruthenium]", "r²SCAN+rVV10": -1.77, "rev-vdW-DF2": -1.5, "optB88-vdW": -1.78}, {"member": "Ru(tmm)(CO)₃ [tricarbonyl(trimethylenemethane)ruthenium]", "r²SCAN+rVV10": -5.48, "rev-vdW-DF2": -4.87, "optB88-vdW": -4.69}]}, {"quantity": "the energy of the fastest reaction's top on the layer with one molecule missing, from the reactants, in eV", "methods_and_checks": ["Plane-wave PAW DFT on slabs in the DFT code. Learned potentials proposed the structures, r²SCAN+rVV10 converged them, and any other method is a single point on those. Energies have no zero-point terms. Each member has the fastest of its searched reactions, by transition-state theory at 250 °C and 10 Pa, so the sort can change along the series. A product can fall back until its by-product leaves, or until a further step uses it up, which is assumed to take a second. An H atom that splits off an arriving molecule on a metal is assumed not to return. The layer is one packing in a small periodic cell, on an ideal slab, and a missing molecule repeats in every cell. A real layer has a range of gaps, and boundaries and dirt, and can spread aside to make room. A co-reactant can also change it, as by hydrolysing a silane's remaining ligands. So these numbers don't say whether a real film grows. No barrier in a layer has been checked against a measurement. Forty cases on layers were searched again, from another seed and with twice the effort. In r²SCAN+rVV10, 76 bound states moved by 0.06 eV on average (5% of the binding), and three were lower by 0.2 to 0.9 eV. 126 reactions' tops moved by 0.15 eV (13% of their mean distance from the gas's level): 12 were lower by 0.2 to 1.3 eV, and 14 higher by 0.2 to 1.0. So the fastest rate at 250 °C moved over a hundredfold on 17 of 75 faces. Both searches share their potentials and their rules for sites, and can miss the same path. These are calculated steps on ideal slabs, and no forecast of whether or where a film grows, even where the methods agree. A rule that we built on such steps called 22 of 50 published cases of selective deposition rightly (44%), where always saying “no selectivity” gets 25."], "members": [{"member": "Hf(NMe₂)₄ [tetrakis(dimethylamido)hafnium]", "note": "Hf(NMe₂)₄ → C₈H₂₃HfN₄* + H*, by C–H scission.", "r²SCAN+rVV10": -0.63, "rev-vdW-DF2": -0.3, "optB88-vdW": -0.52}, {"member": "HfCl₄ [hafnium tetrachloride]", "note": "HfCl₄ → HfCl₄*, between the inhibitors. Its top is a constrained structure, and no saddle.", "r²SCAN+rVV10": -0.88, "rev-vdW-DF2": -0.58, "optB88-vdW": -0.61}, {"member": "Mo(NtBu)₂(NMe₂)₂ [bis(tert-butylimido)bis(dimethylamido)molybdenum]", "note": "[CH₂O]* + Mo(NtBu)₂(NMe₂)₂ → NMe₂* + [CH₂O]Mo(NtBu)₂(NMe₂)*, where the inhibitor's group is in square brackets.", "r²SCAN+rVV10": -0.38, "rev-vdW-DF2": 0.07, "optB88-vdW": -0.28}, {"member": "Mo(PhEt)₂ [bis(ethylbenzene)molybdenum]", "note": "Mo(PhEt)₂ → C₁₆H₁₉Mo* + H*, by C–H scission. Its top is a constrained structure, and no saddle.", "r²SCAN+rVV10": -1.41, "rev-vdW-DF2": -1.09, "optB88-vdW": -1.2}, {"member": "Mo(cht)(CO)₃ [tricarbonyl(cycloheptatriene)molybdenum]", "note": "Mo(cht)(CO)₃ → Mo(cht)(CO)₂* + CO*. Somewhere on its path inhibitors have moved across the face, with no barrier calculated for that.", "r²SCAN+rVV10": -5.96, "rev-vdW-DF2": -5.35, "optB88-vdW": -5.25}, {"member": "MoCl₅ [molybdenum pentachloride]", "note": "MoCl₅ → its products* (Mo–Cl parted). It's taken to have no barrier, which DFT didn't test."}, {"member": "MoF₆ [molybdenum hexafluoride]", "note": "MoF₆ → its products* (Mo–F parted). It's taken to have no barrier, which DFT didn't test."}, {"member": "MoOCl₄ [tetrachlorooxomolybdenum]", "note": "MoOCl₄ → MoOCl₃* + Cl*. It's taken to have no barrier, which DFT didn't test."}, {"member": "MoO₂Cl₂ [dichlorodioxomolybdenum]", "note": "MoO₂Cl₂ → MoO₂Cl* + Cl*.", "r²SCAN+rVV10": -5.15, "rev-vdW-DF2": -4.65, "optB88-vdW": -4.73}, {"member": "Ru(EtCp)₂ [bis(ethylcyclopentadienyl)ruthenium]", "note": "Ru(EtCp)₂ → C₁₄H₁₇Ru* + H*, by C–H scission.", "r²SCAN+rVV10": -1.73, "rev-vdW-DF2": -1.47, "optB88-vdW": -1.73}, {"member": "Ru(tmm)(CO)₃ [tricarbonyl(trimethylenemethane)ruthenium]", "note": "Ru(tmm)(CO)₃ → Ru(tmm)(CO)₂* + CO*. Somewhere on its path inhibitors have moved across the face, with no barrier calculated for that.", "r²SCAN+rVV10": -4.76, "rev-vdW-DF2": -4.24, "optB88-vdW": -4.08}]}]}